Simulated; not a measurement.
{"title": "F dissolved in Ag, between its sites and at its vacancies", "series": ["F in elemental metals, at vacancies", "F in elemental metals, between the sites", "Light impurities in Ag, at vacancies", "Light impurities in Ag, between the sites"], "method": "Plane-wave PAW DFT in VASP 6.6.1, in a neutral periodic cell of the ideal crystal, of fixed size, with no spin–orbit coupling. The supercells have no spin, though PBEsol tested the guest's main structures for a moment. The learned potentials PET-MAD-S 1.6 and PET-OMat-S 1.0 proposed structures and shaped the optimiser's steps, and give none of the values. r²SCAN relaxed them with quicker settings: a coarse 2×2×2 k-mesh, a smearing of 0.2 eV, a cutoff of 400 eV, and softer PAW datasets, some with fewer semicore shells. Those also gave the guest's force constants, by central differences with the host held still. Its final energies are single points at 500 eV, with the recommended or harder datasets, on a 5×5×5 mesh in the coarse mesh's density (Harris's energy), extrapolated from a smearing of 0.1 eV to none. For those each structure was given any symmetry that it had within 0.1 Å, and stretched to those datasets' lattice, which was relaxed at 800 eV. r²SCAN+rVV10, PBEsol and RPBE gave single points at those structures on the coarse mesh, stretched to each one's own lattice (for r²SCAN+rVV10 only to first order, by the pressure), and take r²SCAN's correction for the mesh and its force constants. Each relaxed its own gases and elements.", "search": "Each potential relaxed the guest from starts all over the crystal and within 2.8 Å of each vacancy, and shook the lowest forms. r²SCAN screened the unlike low ones by single points, and relaxed the likeliest. A lower form can be missed, and the guest meets no other defect or guest. Twenty random cases were searched again, harder and from another seed but with the same potentials. They gave no lower interstitial, and one trap that was 0.04 eV lower. ", "definitions": "A solution energy is that of putting one guest atom in the crystal, in the lowest form found, and is positive where that costs energy. It's static unless it has the zero-point energies, of the guest and the gas alone. At a vacancy the guest may take the empty site or lie beside it, and the removed atom joins the host. A binding energy is that gained when an interstitial guest meets a vacancy that is already there. A solubility is the guests per host atom in equilibrium with 1 bar of each named gas, for an ideal gas and guests that don't meet. Above about −2 it only says how far the guest's activity must fall for the solution to be dilute, and any compound that the guest forms with the host would cap it. Values at a temperature count the guest's own harmonic vibrations and its equivalent places, but not the host's vibrations, expansion, melting or changes of phase, which can be worth a decade or two. A relaxation volume is the defect's swelling of the crystal at a fixed shape: the rise in the cell's pressure times its volume, over the bulk modulus for an even scaling of the perfect crystal. A free crystal's can differ much where the crystal is anisotropic or its atoms shift under pressure, and a small one even in sign. The strain energy is roughly what the even swelling would release, and hasn't been taken off.", "known_errors": "We found no sound measurement for this sort of guest and host, so these values are unchecked. In tests, a still finer mesh moved solution and binding energies by up to 0.07 eV (6%) in eight cases, harder datasets at 600 eV by up to 0.04 eV (1%) in six, and a self-consistent density moved five solution energies by up to 0.03 eV (1%). Seventeen metals' vacancies were within 3% of a second program's. The fine mesh's own correction can be 0.6 eV (20 to 60%), so the other methods, which borrow it, aren't wholly independent. The cell's size wasn't tested. Relaxation volumes come from the coarse mesh, and were up to 12% off for five interstitials, and probably about 20% for copper's vacancy, though one doubtful test gave 50%.", "doubts": ["Some of these results are doubtful; see the notes after them."], "host": {"name": "Ag", "structure": "face-centred cubic", "space_group": "Fm-3m (225)", "r²SCAN lattice constants, Å": [4.106, 4.106, 4.106], "r²SCAN bulk modulus, under a uniform stretch with no relaxation, GPa": 104, "supercell": "108 sites, about 12 Å or more from their images"}, "forms": {"as an interstitial": {"solution energy, eV": {"from F₂ gas": {"static": {"r²SCAN": -1.26, "r²SCAN+rVV10": -1.26, "PBEsol": -0.62, "RPBE": -0.84}, "with zero-point energies": {"r²SCAN": -1.24, "r²SCAN+rVV10": -1.24, "PBEsol": -0.6, "RPBE": -0.82}}, "from HF, leaving H₂": {"static": {"r²SCAN": 1.57, "r²SCAN+rVV10": 1.56, "PBEsol": 2.18, "RPBE": 1.85}, "with zero-point energies": {"r²SCAN": 1.5, "r²SCAN+rVV10": 1.49, "PBEsol": 2.11, "RPBE": 1.79}}}, "agreement": "r²SCAN, r²SCAN+rVV10, PBEsol and RPBE put the static solution energy from F₂ gas from -1.26 to -0.62 eV, a spread of 51% of r²SCAN's value.", "log₁₀ of the solubility in this form": {"under F₂": {"100 °C": {"r²SCAN": 12.7, "r²SCAN+rVV10": 12.7, "PBEsol": 4.0, "RPBE": 7.0}, "400 °C": {"r²SCAN": 5.2, "r²SCAN+rVV10": 5.2, "PBEsol": 0.4, "RPBE": 2.1}, "800 °C": {"r²SCAN": 1.8, "r²SCAN+rVV10": 1.9, "PBEsol": -1.2, "RPBE": -0.1}}, "under HF and H₂": {"100 °C": {"r²SCAN": -24.8, "r²SCAN+rVV10": -24.7, "PBEsol": -33.1, "RPBE": -28.7}, "400 °C": {"r²SCAN": -15.7, "r²SCAN+rVV10": -15.6, "PBEsol": -20.3, "RPBE": -17.9}, "800 °C": {"r²SCAN": -11.4, "r²SCAN+rVV10": -11.3, "PBEsol": -14.3, "RPBE": -12.8}}}, "r²SCAN's lowest form": {"form": "The guest lies 2.05 Å from the nearest site, which is one of Ag.", "guest's nearest atoms' distances, Å": {"Ag": [2.33, 2.33, 2.33, 2.33, 2.33, 2.33]}, "guest's Bader charge, e": -0.76, "guest's Bader volume, Å³": 9.3, "quanta of the guest's vibrations, meV": [33, 33, 33], "relaxation volume, Å³": 14.6, "strain energy of the fixed cell, eV": 0.04, "atoms around the guest (x y z from it, Å)": "Ag 0.00 0.00 -2.33; Ag 0.00 0.00 2.33; Ag -2.33 0.00 0.00; Ag 2.33 0.00 0.00; Ag 0.00 -2.33 0.00; Ag 0.00 2.33 0.00; Ag -2.06 -2.06 -2.06; Ag -2.06 2.06 -2.06"}}, "at a vacancy": {"lone vacancy's formation energy, eV": {"r²SCAN": 0.8, "r²SCAN+rVV10": 0.94, "PBEsol": 0.94, "RPBE": 0.59}, "solution energy, with the making of the vacancy, eV": {"from F₂ gas": {"static": {"r²SCAN": -1.73, "r²SCAN+rVV10": -1.74, "PBEsol": -1.28, "RPBE": -1.36}, "with zero-point energies": {"r²SCAN": -1.75, "r²SCAN+rVV10": -1.76, "PBEsol": -1.3, "RPBE": -1.37}}, "from HF, leaving H₂": {"static": {"r²SCAN": 1.1, "r²SCAN+rVV10": 1.08, "PBEsol": 1.52, "RPBE": 1.34}, "with zero-point energies": {"r²SCAN": 0.99, "r²SCAN+rVV10": 0.98, "PBEsol": 1.42, "RPBE": 1.24}}}, "binding energy, eV": {"static": {"r²SCAN": 1.27, "r²SCAN+rVV10": 1.42, "PBEsol": 1.6, "RPBE": 1.1}, "with zero-point energies": {"r²SCAN": 1.31, "r²SCAN+rVV10": 1.45, "PBEsol": 1.64, "RPBE": 1.14}}, "agreement": "r²SCAN, r²SCAN+rVV10, PBEsol and RPBE put the static binding energy from 1.10 to 1.60 eV, a spread of 39% of r²SCAN's value.", "log₁₀ of the vacancies per host atom that would trap half of the guests": {"100 °C": {"r²SCAN": -19.8, "r²SCAN+rVV10": -21.8, "PBEsol": -24.3, "RPBE": -17.6}, "400 °C": {"r²SCAN": -12.1, "r²SCAN+rVV10": -13.2, "PBEsol": -14.6, "RPBE": -10.9}, "800 °C": {"r²SCAN": -8.6, "r²SCAN+rVV10": -9.3, "PBEsol": -10.1, "RPBE": -7.8}}, "log₁₀ of the solubility in this form, with vacancies in equilibrium": {"under F₂": {"100 °C": {"r²SCAN": 21.7, "r²SCAN+rVV10": 21.8, "PBEsol": 15.6, "RPBE": 16.6}, "400 °C": {"r²SCAN": 11.4, "r²SCAN+rVV10": 11.4, "PBEsol": 8.0, "RPBE": 8.5}, "800 °C": {"r²SCAN": 6.7, "r²SCAN+rVV10": 6.7, "PBEsol": 4.6, "RPBE": 4.9}}, "under HF and H₂": {"100 °C": {"r²SCAN": -15.8, "r²SCAN+rVV10": -15.6, "PBEsol": -21.5, "RPBE": -19.1}, "400 °C": {"r²SCAN": -9.5, "r²SCAN+rVV10": -9.4, "PBEsol": -12.7, "RPBE": -11.4}, "800 °C": {"r²SCAN": -6.5, "r²SCAN+rVV10": -6.5, "PBEsol": -8.5, "RPBE": -7.7}}}, "in r²SCAN": {"form": "The guest is on a site of Ag, 0.4 Å from its centre.", "guest's nearest atoms' distances, Å": {"Ag": [2.64, 2.64, 2.64, 2.64, 2.92, 2.92, 2.92, 2.92, 3.17, 3.17, 3.17, 3.17]}, "guest's Bader charge, e": -0.74, "guest's Bader volume, Å³": 12.4, "quanta of the guest's vibrations (negative if imaginary), meV": [-7, -7, 8], "relaxation volume, Å³": -5.5, "strain energy of the fixed cell, eV": 0.01, "atoms around the guest (x y z from it, Å)": "Ag -1.65 -2.06 0.00; Ag -1.65 2.06 0.00; Ag -1.65 0.00 -2.06; Ag -1.65 0.00 2.06; Ag 0.40 -2.05 -2.05; Ag 0.40 2.05 -2.05; Ag 0.40 -2.05 2.05; Ag 0.40 2.05 2.05; Ag 2.44 -2.04 0.00; Ag 2.44 2.04 0.00; Ag 2.44 0.00 -2.04; Ag 2.44 0.00 2.04"}}}, "notes_on_the_results": {"doubts": ["At the guest at the vacancy the guest is hardly held in one direction, so it was given a force constant of 0.3 eV/Å² there, and its entropy is rough."]}, "run_times": ["a perfect crystal, relaxed in r²SCAN in VASP, 3 runs (1 atoms): 24 to 101 s each on 32 vCPUs (AMD EPYC).", "a perfect crystal, relaxed in PBEsol in VASP, 2 runs (1 atoms): 40 to 52 s each on 32 vCPUs (AMD EPYC).", "a perfect crystal, relaxed in RPBE in VASP, 2 runs (1 atoms): 54 s each on 32 vCPUs (AMD EPYC).", "a perfect crystal, relaxed in r²SCAN+rVV10 in VASP, 2 runs (1 atoms): 99 to 155 s each on 32 vCPUs (AMD EPYC, Intel Xeon).", "a reference gas, relaxed in r²SCAN in VASP, with its vibrations, 3 runs (2 atoms): 197 to 355 s each on 16 vCPUs (AMD EPYC, Intel Xeon).", "a reference gas, relaxed in PBEsol in VASP, with its vibrations, 3 runs (2 atoms): 142 to 195 s each on 16 vCPUs (AMD EPYC, Intel Xeon).", "a reference gas, relaxed in RPBE in VASP, with its vibrations, 3 runs (2 atoms): 90 to 153 s each on 16 vCPUs (AMD EPYC).", "a reference gas, relaxed in r²SCAN+rVV10 in VASP, with its vibrations, 3 runs (2 atoms): 550 to 829 s each on 16 vCPUs (AMD EPYC).", "single points in r²SCAN and r²SCAN+rVV10 in VASP, with Bader charges by critic2, and r²SCAN's levels on the fine mesh, 5 runs (107 to 109 atoms): 1,572 to 4,397 s each on 32 vCPUs (AMD EPYC, Intel Xeon).", "a PBEsol single point in VASP, on the coarse mesh, 5 runs (107 to 109 atoms): 597 to 1,118 s each on 16 vCPUs (AMD EPYC, Intel Xeon).", "a RPBE single point in VASP, on the coarse mesh, 5 runs (107 to 109 atoms): 814 to 1,468 s each on 16 vCPUs (AMD EPYC).", "a search for forms and paths with the learned potential PET-MAD-S 1.6, which only proposes structures (109 atoms): 484 s on 8 vCPUs (Intel Xeon).", "a search for forms and paths with the learned potential PET-OMat-S 1.0, which only proposes structures (109 atoms): 255 s on 8 vCPUs (Intel Xeon).", "the choice of the next runs, with any further paths from the learned potential PET-MAD-S 1.6, 3 runs: 3 s each on 4 vCPUs (AMD EPYC).", "a r²SCAN single point in VASP, to screen a proposed structure, 5 runs (108 to 109 atoms): 560 to 744 s each on 16 vCPUs (AMD EPYC, Intel Xeon).", "a r²SCAN relaxation in VASP, with the guest's force constants, 3 runs (108 to 109 atoms): 1,425 to 6,424 s each on 32 vCPUs (AMD EPYC, Intel Xeon).", "a r²SCAN search for a saddle in VASP, with the guest's force constants and a descent to its ends (109 atoms): 3,525 s on 32 vCPUs (AMD EPYC).", "PBEsol single points in VASP, with and without spin, 3 runs (108 to 109 atoms): 1,311 to 1,603 s each on 16 vCPUs (AMD EPYC, Intel Xeon).", "a search for single sites' forms with the learned potential PET-MAD-S 1.6, which only proposes structures (107 atoms): 158 s on 4 vCPUs (AMD EPYC).", "a search for single sites' forms with the learned potential PET-OMat-S 1.0, which only proposes structures (107 atoms): 83 s on 4 vCPUs (AMD EPYC).", "a r²SCAN relaxation in VASP (107 atoms): 1,580 s on 32 vCPUs (Intel Xeon).", "a search for the guest's forms at a vacancy with the learned potential PET-MAD-S 1.6, which only proposes structures (108 atoms): 293 s on 8 vCPUs (AMD EPYC).", "a search for the guest's forms at a vacancy with the learned potential PET-OMat-S 1.0, which only proposes structures (108 atoms): 89 s on 8 vCPUs (Intel Xeon)."]}